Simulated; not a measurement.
{"material": "A monolayer of NbOFCl (Cl and F on alternate bridges, with the metals paired across Cl), of NbOI₂'s type, with 180° walls", "series": ["180° walls in monolayers of NbOI₂'s type, with Nb, Cl and X (Cl and X on alternate bridges, with the metals paired across Cl): the element X changes"], "method": "Plane-wave PAW DFT in VASP, with static nuclei and no spin or spin–orbit coupling, for a free-standing layer. The layer's type of structure is assumed, and it may never have been made in that form. Stripes of the two polarities, with two uncharged walls along the first lattice vector, are relaxed in r²SCAN+rVV10 and PBEsol, each on its own uniform layer's lattice, at 700 eV and 7×2 k-points in the wider cell. The starts aren't shaken, so a wall may be at a minimum or at the top of its barrier to motion, and no reconstruction was searched for. The FFT grids are set by hand, so that compared runs share them, and VASP warns wherever one is under its accurate size.", "definitions": "The layer has metal–oxygen chains along x, which halogens bridge along y, in a rectangular cell of 8 atoms. Its polar shift is the metals' along x, from midway between their oxygens. The pairing is the difference between the long and short metal–metal distances along y. A wall's energy is half the stripes' over the uniform layer's in the same cell, per length, and is negative if stripes are preferred. It's a lone wall's only where the stripes reach nearly the whole uniform shift. Its width is twice the uniform shift over the steepest gradient between rows, and so can't be much under their spacing.", "known_errors": ["These walls weren't checked against measurements. Their energy follows the depth of the polar well, which differs widely between the methods."], "walls that start within a pair of chains, in a period of 2 cells": {"energy_of_a_wall_meV_per_A": {"r²SCAN+rVV10": -1.08, "PBEsol": -1.35}, "share_of_the_uniform_shift_that_the_stripes_reach": {"r²SCAN+rVV10": 1.03, "PBEsol": 1.04}, "r²SCAN+rVV10": {"distance_between_walls_A": 6.2, "polar_shift_of_each_row_A": [-0.107, 0.107, 0.107, -0.107], "polar_shift_with_no_walls_A": 0.104}}, "walls that start within a pair of chains, in a period of 4 cells": {"energy_of_a_wall_meV_per_A": {"r²SCAN+rVV10": -1.07, "PBEsol": -1.34}, "width_A": {"r²SCAN+rVV10": 2.8, "PBEsol": 2.8}, "share_of_the_uniform_shift_that_the_stripes_reach": {"r²SCAN+rVV10": 1.02, "PBEsol": 1.03}, "r²SCAN+rVV10": {"distance_between_walls_A": 12.5, "polar_shift_of_each_row_A": [-0.107, 0.107, 0.105, 0.105, 0.107, -0.107, -0.105, -0.105], "polar_shift_with_no_walls_A": 0.104}}, "walls that start between two pairs of chains, in a period of 2 cells": {"energy_of_a_wall_meV_per_A": {"r²SCAN+rVV10": -2.68, "PBEsol": -2.01}, "share_of_the_uniform_shift_that_the_stripes_reach": {"r²SCAN+rVV10": 1.08, "PBEsol": 1.07}, "r²SCAN+rVV10": {"distance_between_walls_A": 6.2, "polar_shift_of_each_row_A": [-0.113, -0.113, 0.113, 0.113], "polar_shift_with_no_walls_A": 0.104}}, "walls that start between two pairs of chains, in a period of 4 cells": {"energy_of_a_wall_meV_per_A": {"r²SCAN+rVV10": -2.7, "PBEsol": -2.01}, "width_A": {"r²SCAN+rVV10": 3.1, "PBEsol": 3.1}, "share_of_the_uniform_shift_that_the_stripes_reach": {"r²SCAN+rVV10": 1.08, "PBEsol": 1.07}, "r²SCAN+rVV10": {"distance_between_walls_A": 12.5, "polar_shift_of_each_row_A": [-0.105, -0.113, 0.113, 0.105, 0.105, 0.113, -0.113, -0.105], "polar_shift_with_no_walls_A": 0.104}}, "lower_wall_in_the_wider_stripes": {"r²SCAN+rVV10": "between two pairs of chains", "PBEsol": "between two pairs of chains"}, "methods_agree_on_its_energy's_sign": "yes", "r²SCAN+rVV10_structure_of_the_wider_stripes_with_walls_between_two_pairs_of_chains": {"cell_A": [[3.8546, 0.0, 0.0], [0.0, 24.9096, 0.0], [0.0, 0.0, 18.0]], "fractional_positions": {"Nb": "0.9677 0.9416 0.5000; 0.9658 0.0585 0.5000; 0.0597 0.1915 0.5000; 0.0577 0.3084 0.5000; 0.0577 0.4416 0.5000; 0.0597 0.5585 0.5000; 0.9658 0.6915 0.5000; 0.9677 0.8084 0.5000", "O": "0.4948 0.9381 0.5000; 0.4951 0.0619 0.5000; 0.5303 0.1881 0.5000; 0.5306 0.3119 0.5000; 0.5306 0.4381 0.5000; 0.5303 0.5619 0.5000; 0.4951 0.6881 0.5000; 0.4948 0.8119 0.5000", "Cl": "0.9954 0.0001 0.6082; 0.9954 0.0001 0.3918; 0.0301 0.2499 0.6082; 0.0301 0.2499 0.3918; 0.0301 0.5001 0.6082; 0.0301 0.5001 0.3918; 0.9954 0.7499 0.6082; 0.9954 0.7499 0.3918", "F": "0.0127 0.1250 0.5712; 0.0127 0.1250 0.4288; 0.0220 0.3750 0.5713; 0.0220 0.3750 0.4287; 0.0127 0.6250 0.5712; 0.0127 0.6250 0.4288; 0.0034 0.8750 0.5713; 0.0034 0.8750 0.4287"}}, "notes_on_the_results": {"doubts": ["No result for LDA: The layer has no polar well, and so no wall."]}, "run_times": ["r²SCAN+rVV10 relaxation in VASP, 4 runs (8 atoms): 459 to 2,842 s each on 16 vCPUs (AMD EPYC, Intel Xeon).", "r²SCAN+rVV10 relaxation in VASP, 9 runs (8 to 32 atoms): 338 to 13,953 s each on 32 vCPUs (AMD EPYC, Intel Xeon).", "PBEsol relaxation in VASP, 2 runs (8 atoms): 504 to 1,547 s each on 8 vCPUs (AMD EPYC).", "PBEsol relaxation in VASP, 4 runs (8 to 16 atoms): 223 to 1,127 s each on 16 vCPUs (AMD EPYC, Intel Xeon).", "PBEsol relaxation in VASP, 4 runs (32 atoms): 777 to 3,454 s each on 32 vCPUs (AMD EPYC).", "LDA relaxation in VASP, 2 runs (8 atoms): 182 to 1,102 s each on 8 vCPUs (AMD EPYC, Intel Xeon)."]}